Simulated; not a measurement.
{"subject": "Segregation of Ru to the Σ17 (410)[001] symmetric tilt boundary of Cu (fcc)", "series": ["Guests at the Σ17 (410)[001] symmetric tilt boundary of Cu (fcc), in which the guest changes", "Ru at the grain boundaries of Cu (fcc), in which the boundary changes", "Ru at the Σ17 (410)[001] symmetric tilt boundary of fcc metals, in which the host changes"], "method": "Plane-wave PAW r²SCAN, at a cutoff of 450 eV, with no spin–orbit coupling, zero-point energy or entropy. The periodic cell has 162 sites and one guest for every 0.79 nm² of the boundary, 9.1 Å from its images. Its size is fixed, and its second boundary, whose atoms are held, is 12.0 Å away. The learned potential PET-MAD proposed forms at the boundary from 24 starts. r²SCAN relaxed 7 of those forms, mostly the likeliest to be lowest. The perfect crystal, in a cell of 108 sites, was searched likewise. The starts had the guest both on sites and in holes, and an atom that it replaces goes to the perfect crystal. A guest beside a vacancy wasn't tried, and a large one may lie lower there. Relaxations ran to 0.015 eV/Å, looser than the program's default, on 4 k-points with a Gaussian smearing of 0.25 eV. Each energy is a single point on 32 k-points, at a smearing of 0.15 eV, with a search for lower electronic states, extrapolated to no smearing. In those the program solves a few k-points and interpolates to the rest, which isn't its default, and the search's trials take a coarser mesh. The other cells' meshes are about as dense. The other methods are such single points on r²SCAN's lowest structures, scaled to their own volume of Cu: PBEsol (360 eV, lengths × 0.9964) and RPBE (360 eV, lengths × 1.0269). Neighbours are an element's atoms up to 1.25 times as far as its nearest. A segregation energy is a form's energy less that of the guest's lowest form in the perfect crystal, so a negative one means that the boundary binds it. Whether the guest would dissolve or precipitate isn't tested.", "known_errors": "In our tests on 14 cases in metals, twice the area moved the lowest segregation energy by 0.04 eV on average (6% of the mean size, and at most 0.20 eV), and the change in the work of separation by 0.05 eV on average (5% of the mean size, and at most 0.39 eV). Harder searches on other potentials found a form over 0.05 eV lower, in the bulk or at the boundary, in none of 40 random cases, and on the faces in 1 of 40.", "lab_check": "This sort missed its lab check, of segregation energies in metals. Differences between guests' enthalpies in one metal were off by 0.43 eV, or 139% of their measured size. The median of three of our higher-energy boundaries stood for a polycrystal. Ours is the lowest site's energy at 0 K, while a measurement is made hot, and averages over many sites.", "clean_boundary": {"method": "r²SCAN", "crystal": "fcc", "sigma": 17, "disorientation_deg": 28.07, "energy_J_m2": 0.984, "excess_volume_A": 0.25, "work_of_separation_J_m2": 2.79, "roomiest_hole_radius_A": 2.03, "roomiest_hole_radius_in_the_bulk_A": 1.79, "repeat_in_coincidence_cells": 1, "found_by": "A search of 1,750 trials on interatomic potentials, ranked by the learned PET-MAD, varied the grains' slide, the boundary's number of atoms and its repeat, at the crystal's composition. r²SCAN relaxed the lowest candidates, and this is the lowest of those that ended soundly, or the simplest that ties with it."}, "in_the_perfect_crystal": [{"form": "in place of Cu", "r²SCAN": {"site_without_the_guest": {"neighbours": "12 Cu at a mean 2.53 Å", "Voronoi_volume_A3": 11.4}, "guest_to_neighbours_A": {"Cu": [2.55, 2.55, 2.56, 2.56, 2.56, 2.56, 2.56, 2.56, 2.56, 2.56, 2.56, 2.56]}, "guest_Voronoi_volume_A3": 11.8, "largest_move_of_the_host_A": 0.03, "guest_Bader_charge_e": -0.25, "guest_Hirshfeld_moment_muB": 0.0}, "PBEsol": {"guest_Hirshfeld_moment_muB": 0.0}, "RPBE": {"guest_Hirshfeld_moment_muB": 0.0}}], "at_the_boundary": [{"form": "in place of Cu, on the plane (the roomiest site)", "such_places_per_nm2": 3.79, "r²SCAN": {"site_without_the_guest": {"neighbours": "14 Cu at a mean 2.78 Å", "Voronoi_volume_A3": 14.5}, "guest_to_neighbours_A": {"Cu": [2.63, 2.63, 2.66, 2.66, 2.66, 2.66, 2.85, 2.86, 2.87, 2.88, 2.88, 2.89, 2.92, 2.93]}, "guest_Voronoi_volume_A3": 14.7, "largest_move_of_the_host_A": 0.04, "guest_Bader_charge_e": -0.02, "guest_Hirshfeld_moment_muB": 1.37, "segregation_energy_eV": -0.29}, "PBEsol": {"guest_Hirshfeld_moment_muB": 0.0}, "RPBE": {"guest_Hirshfeld_moment_muB": 0.81}}, {"form": "in place of Cu, on the plane", "such_places_per_nm2": 3.79, "r²SCAN": {"site_without_the_guest": {"neighbours": "12 Cu at a mean 2.58 Å", "Voronoi_volume_A3": 12.3}, "guest_to_neighbours_A": {"Cu": [2.57, 2.57, 2.58, 2.58, 2.61, 2.61, 2.62, 2.62, 2.62, 2.62, 2.67, 2.67]}, "guest_Voronoi_volume_A3": 12.7, "largest_move_of_the_host_A": 0.08, "guest_Bader_charge_e": -0.23, "guest_Hirshfeld_moment_muB": 0.0, "segregation_energy_eV": -0.01}}, {"form": "in place of Cu, 2.2 Å from the plane", "such_places_per_nm2": 7.59, "r²SCAN": {"site_without_the_guest": {"neighbours": "12 Cu at a mean 2.58 Å", "Voronoi_volume_A3": 11.9}, "guest_to_neighbours_A": {"Cu": [2.43, 2.48, 2.48, 2.56, 2.57, 2.57, 2.59, 2.61, 2.62, 2.64, 2.76, 2.77]}, "guest_Voronoi_volume_A3": 12.2, "largest_move_of_the_host_A": 0.11, "guest_Bader_charge_e": -0.25, "guest_Hirshfeld_moment_muB": 0.0, "segregation_energy_eV": -0.01}}, {"form": "in place of Cu, 1.9 Å from the plane", "such_places_per_nm2": 7.59, "r²SCAN": {"site_without_the_guest": {"neighbours": "12 Cu at a mean 2.56 Å", "Voronoi_volume_A3": 11.7}, "guest_to_neighbours_A": {"Cu": [2.44, 2.47, 2.47, 2.52, 2.6, 2.6, 2.61, 2.61, 2.63, 2.63, 2.65, 2.74]}, "guest_Voronoi_volume_A3": 12.1, "largest_move_of_the_host_A": 0.09, "guest_Bader_charge_e": -0.24, "guest_Hirshfeld_moment_muB": 0.0, "segregation_energy_eV": 0.01}}, {"form": "in place of Cu, 3.2 Å from the plane", "such_places_per_nm2": 7.59, "r²SCAN": {"site_without_the_guest": {"neighbours": "12 Cu at a mean 2.53 Å", "Voronoi_volume_A3": 11.4}, "guest_to_neighbours_A": {"Cu": [2.52, 2.52, 2.52, 2.55, 2.55, 2.55, 2.55, 2.56, 2.56, 2.6, 2.61, 2.62]}, "guest_Voronoi_volume_A3": 11.8, "largest_move_of_the_host_A": 0.07, "guest_Bader_charge_e": -0.23, "guest_Hirshfeld_moment_muB": 0.0, "segregation_energy_eV": 0.03}}, {"form": "in place of Cu, 2.7 Å from the plane", "such_places_per_nm2": 7.59, "r²SCAN": {"site_without_the_guest": {"neighbours": "12 Cu at a mean 2.55 Å", "Voronoi_volume_A3": 11.6}, "guest_to_neighbours_A": {"Cu": [2.49, 2.5, 2.51, 2.53, 2.55, 2.55, 2.57, 2.57, 2.62, 2.63, 2.63, 2.75]}, "guest_Voronoi_volume_A3": 12.0, "largest_move_of_the_host_A": 0.14, "guest_Bader_charge_e": -0.24, "guest_Hirshfeld_moment_muB": 0.0, "segregation_energy_eV": 0.06}}, {"form": "in place of Cu, on the plane (the tightest site)", "such_places_per_nm2": 3.79, "r²SCAN": {"site_without_the_guest": {"neighbours": "10 Cu at a mean 2.42 Å", "Voronoi_volume_A3": 10.8}, "guest_to_neighbours_A": {"Cu": [2.44, 2.45, 2.45, 2.45, 2.45, 2.45, 2.46, 2.46, 2.57, 2.57]}, "guest_Voronoi_volume_A3": 11.5, "largest_move_of_the_host_A": 0.08, "guest_Bader_charge_e": -0.28, "guest_Hirshfeld_moment_muB": 0.35, "segregation_energy_eV": 0.56}}], "lowest_form": {"segregation_energy_eV": {"r²SCAN": -0.29, "PBEsol": -0.21, "RPBE": -0.04}, "agreement": "In r²SCAN and PBEsol the boundary binds the guest. In RPBE the value is within 0.05 eV of zero. They span 0.25 eV, or 86% of the largest."}, "cohesion": {"method": "The cell is parted at the weakest cut that was found for the clean boundary (others may be as weak) by 13 Å of vacuum, with a dipole correction, and relaxed. The change in the work of separation is the guest's energy on the faces less that in its lowest form at the boundary (Rice and Wang's measure), so a positive one strengthens it and a negative one embrittles it. This is ideal brittle parting, with no plasticity, and it matters only as far as the guest gathers there. r²SCAN relaxed 5 of the potential's forms on the faces.", "lab_check": "This sort passed its lab check, of the sign of a guest's effect on cohesion in metals. Most of those measurements are loose, and the size of the change is unchecked.", "with_the_guest_in_its_lowest_form_on_or_just_under_either_face": {"form": "in place of Cu, 2.8 Å beneath the outermost plane of a face", "r²SCAN": {"site_without_the_guest": {"neighbours": "12 Cu at a mean 2.52 Å", "Voronoi_volume_A3": 11.3}, "guest_to_neighbours_A": {"Cu": [2.51, 2.52, 2.55, 2.55, 2.55, 2.55, 2.56, 2.56, 2.57, 2.58, 2.58, 2.58]}, "guest_Voronoi_volume_A3": 11.8, "largest_move_of_the_host_A": 0.08, "guest_Bader_charge_e": -0.23, "guest_Hirshfeld_moment_muB": 0.0, "change_in_work_function_eV": 0.0, "segregation_energy_eV": -0.04}, "PBEsol": {"guest_Hirshfeld_moment_muB": 0.0}, "RPBE": {"guest_Hirshfeld_moment_muB": 0.0}, "change_in_work_of_separation_eV_per_guest": {"r²SCAN": 0.25, "PBEsol": 0.18, "RPBE": 0.01}, "at_this_coverage": {"r²SCAN": {"J_m2": 0.05, "percent_of_the_clean_work": 1.8}}, "agreement": "In r²SCAN and PBEsol it raises the work of separation of the boundary. In RPBE the value is within 0.05 eV of zero. They span 0.24 eV, or 96% of the largest."}, "with_the_guest_left_where_that_cut_finds_it": {"form": "in place of Cu, 0.7 Å beneath the outermost plane of a face, though open to the vacuum", "r²SCAN": {"site_without_the_guest": {"neighbours": "8 Cu at a mean 2.50 Å"}, "guest_to_neighbours_A": {"Cu": [2.55, 2.55, 2.55, 2.55, 2.57, 2.57, 2.57, 2.58]}, "largest_move_of_the_host_A": 0.08, "guest_Bader_charge_e": -0.1, "guest_Hirshfeld_moment_muB": 1.57, "change_in_work_function_eV": 0.05, "segregation_energy_eV": 0.54}, "PBEsol": {"guest_Hirshfeld_moment_muB": 0.55}, "RPBE": {"guest_Hirshfeld_moment_muB": 1.29}, "change_in_work_of_separation_eV_per_guest": {"r²SCAN": 0.84, "PBEsol": 0.98, "RPBE": 0.77}, "at_this_coverage": {"r²SCAN": {"J_m2": 0.17, "percent_of_the_clean_work": 6.1}}, "agreement": "The methods agree on the sign. In r²SCAN, PBEsol and RPBE it raises the work of this parting, which isn't the easiest. They span 0.21 eV, or 21% of the largest."}}, "structure": {"about": "The lowest form at the boundary, relaxed in r²SCAN, in Å, from the guest outwards. The boundary is normal to z.", "cell": [[5.363, -7.371, 0.0], [5.363, 7.371, 0.0], [0.0, 0.0, 23.923]], "atoms": "Ru 0.00 0.00 0.00; Cu 1.81 -1.91 0.01; Cu -1.81 -1.91 0.00; Cu 1.81 1.57 -1.15; Cu -1.81 1.56 -1.15; Cu 1.81 1.56 1.16; Cu -1.81 1.56 1.16; Cu 0.00 -2.18 -1.83; Cu 0.00 -2.19 1.84; Cu 1.79 -0.58 -2.17; Cu -1.80 -0.58 -2.17; Cu 1.79 -0.59 2.18; Cu -1.80 -0.59 2.18; Cu 0.00 1.11 -2.70; Cu 0.00 1.11 2.71; Cu 3.57 -0.04 0.00; Cu -3.58 -0.04 0.02; Cu 0.00 3.32 -1.52; Cu 0.00 3.32 1.53; Cu 0.00 -3.70 0.00; Cu -1.79 3.69 0.00; Cu 1.79 3.69 0.00; Cu 0.00 -0.99 -4.01; Cu 0.00 -1.00 4.02; Cu 3.58 -2.21 -1.85; Cu -3.58 -2.21 -1.85; Cu 3.58 -2.21 1.86; Cu -3.58 -2.21 1.86; Cu 3.58 1.12 -2.74; Cu -3.58 1.12 -2.74; Cu 3.58 1.12 2.75; Cu -3.58 1.12 2.75; Cu 1.78 -4.04 -1.53; Cu -1.79 -4.04 -1.53; Cu 1.78 -4.04 1.54; Cu -1.79 -4.04 1.54; Cu 1.79 2.93 -3.20; Cu -1.79 2.93 -3.20; Cu 1.79 2.93 3.21; Cu -1.79 2.93 3.21; Cu 1.78 0.72 -4.42; Cu -1.79 0.72 -4.42; Cu 1.78 0.72 4.44; Cu -1.79 0.72 4.43; Cu 1.78 -2.69 -3.61; Cu -1.79 -2.69 -3.61; Cu 1.78 -2.69 3.62; Cu -1.79 -2.69 3.62; Cu 0.00 -4.43 -3.20; Cu 3.57 -1.00 -4.02; Cu 0.00 2.47 -4.88; Cu -3.58 -1.00 -4.02; Cu 0.00 -4.43 3.21; Cu 3.57 -1.00 4.03; Cu -3.58 -1.00 4.03; Cu -0.01 2.47 4.89; Cu 0.00 5.50 0.00; Cu 0.00 4.67 -3.61; Cu 0.00 4.67 3.62; Cu 0.00 -5.83 -1.15; Cu 0.00 -5.83 1.16; Cu -0.01 0.30 -6.17; Cu -0.01 0.30 6.19; Cu -0.01 -3.15 -5.35; Cu 1.78 -1.42 -5.77; Cu -1.79 -1.42 -5.77; Cu -0.01 -3.15 5.36; Cu 1.78 -1.42 5.78; Cu -1.79 -1.42 5.78; Cu 1.78 4.22 -5.35; Cu -1.79 4.22 -5.35; Cu 1.78 4.22 5.36; Cu -1.79 4.22 5.36; Cu 1.78 2.03 -6.60; Cu 0.00 6.78 -2.19; Cu 0.00 6.78 2.20; Cu -1.79 2.03 -6.60; Cu 3.57 0.30 -6.18; Cu 1.78 2.03 6.61; Cu -1.79 2.03 6.61; Cu -3.58 0.30 -6.18; Cu 1.78 -4.90 -4.89; Cu 3.57 0.30 6.19; Cu -1.79 -4.90 -4.89; Cu 1.78 -4.90 4.90; Cu -3.58 0.30 6.19; Cu -1.79 -4.90 4.90; Cu -0.01 -1.84 -7.52; Cu -0.01 -1.84 7.53; Cu 0.00 -6.65 -4.44; Cu 0.00 -6.65 4.45; Cu -0.01 3.77 -7.06; Cu -0.01 3.77 7.07; Cu 1.78 -3.60 -7.06; Cu -1.80 -3.60 -7.06; Cu 1.78 -0.13 -7.93; Cu 1.78 -3.60 7.07; Cu -1.80 -0.13 -7.93; Cu -1.80 -3.60 7.07; Cu 1.78 -0.13 7.94; Cu -1.80 -0.13 7.94; Cu -0.01 5.95 -5.77; Cu -0.01 5.95 5.78; Cu -0.01 1.57 -8.34; Cu -0.01 -5.34 -6.60; Cu -0.01 1.57 8.35; Cu -0.01 -5.34 6.61; Cu 3.57 -1.84 -7.52; Cu -3.58 -1.84 -7.52; Cu 3.57 -1.84 7.53; Cu -3.58 -1.84 7.53; Cu 3.57 1.57 -8.34; Cu -3.58 1.57 -8.34; Cu 3.57 1.57 8.35; Cu -3.58 1.57 8.35; Cu 1.78 3.32 -8.75; Cu -1.80 3.31 -8.75; Cu 1.78 3.32 8.76; Cu -1.80 3.32 8.76; Cu -0.01 -4.06 -8.75; Cu 1.78 -2.24 -9.22; Cu -0.01 -4.06 8.76; Cu -1.80 -2.24 -9.22; Cu 1.78 -2.24 9.23; Cu -1.80 -2.24 9.23; Cu -0.01 -0.54 -9.76; Cu -0.01 -0.54 9.77; Cu 1.78 1.08 -10.10; Cu -1.80 1.08 -10.10; Cu 1.78 1.08 10.12; Cu -1.80 1.08 10.12; Cu 3.56 -0.54 -9.76; Cu -3.59 -0.54 -9.76; Cu 3.57 -0.54 9.77; Cu -3.59 -0.54 9.77; Cu -0.01 5.13 -9.22; Cu -0.01 5.13 9.23; Cu -0.01 7.25 -7.93; Cu -0.01 7.25 7.94; Cu -0.01 2.92 -10.43; Cu -0.01 2.92 10.44; Cu -0.01 -2.67 -10.80; Cu -0.01 -2.67 10.81; Cu 1.78 -4.45 -10.43; Cu -1.80 -4.45 -10.43; Cu 1.78 -4.45 10.44; Cu -1.80 -4.45 10.44; Cu -0.01 -6.29 -10.10; Cu 1.78 4.70 -10.80; Cu -0.01 -6.29 10.12; Cu -1.80 4.70 -10.80; Cu 1.78 4.70 10.81; Cu -1.80 4.70 10.81; Cu -0.01 0.75 -11.96; Cu 1.78 -1.10 -11.96; Cu -1.80 -1.10 -11.96; Cu 1.78 2.56 -11.96; Cu -1.80 2.56 -11.96; Cu 3.56 0.75 -11.96; Cu -3.59 0.75 -11.96; Cu -0.01 -4.81 -11.96; Cu -0.01 6.28 -11.96"}, "run_times": ["relaxations with the learned potential PET-MAD, which propose the guest's sites, 3 runs (108 to 162 atoms): 115 to 247 s each on 16 vCPUs (AMD EPYC, Intel Xeon).", "r²SCAN relaxation, 6 runs (108 to 162 atoms): 95 to 353 s each on 8 vCPUs (AMD EPYC).", "r²SCAN single point, with a search for lower electronic states, in the DFT code (108 atoms): 354 s on 16 vCPUs (AMD EPYC).", "r²SCAN single point, with a search for lower electronic states, in the DFT code, 3 runs (108 to 162 atoms): 28 to 83 s each on one H200.", "PBEsol stresses of the perfect crystal, for its lattice, in the DFT code (1 atoms): 4 s on 16 vCPUs (AMD EPYC).", "PBEsol single point, with a search for lower electronic states, in the DFT code, 2 runs (108 atoms): 319 to 565 s each on 8 vCPUs (AMD EPYC).", "RPBE stresses of the perfect crystal, for its lattice, in the DFT code (1 atoms): 5 s on 16 vCPUs (AMD EPYC).", "RPBE single point, with a search for lower electronic states, in the DFT code, 2 runs (108 atoms): 466 to 758 s each on 8 vCPUs (AMD EPYC).", "r²SCAN relaxation, 11 runs (162 atoms): 317 to 1,091 s each on 16 vCPUs (AMD EPYC, AMD EPYC 9755, Intel Xeon).", "r²SCAN single point, with a search for lower electronic states, in the DFT code, 7 runs (162 atoms): 819 to 2,455 s each on 32 vCPUs (AMD EPYC 9755, Intel Xeon).", "PBEsol single point, with a search for lower electronic states, in the DFT code, 3 runs (162 atoms): 33 to 46 s each on one H100.", "PBEsol single point, with a search for lower electronic states, in the DFT code (162 atoms): 546 s on 16 vCPUs (AMD EPYC).", "RPBE single point, with a search for lower electronic states, in the DFT code, 3 runs (162 atoms): 43 to 57 s each on one H100.", "RPBE single point, with a search for lower electronic states, in the DFT code (162 atoms): 647 s on 16 vCPUs (Intel Xeon).", "r²SCAN relaxation (162 atoms): 13 s on one H200.", "r²SCAN relaxation, 2 runs (162 atoms): 12 to 42 s each on one H100.", "r²SCAN single point, with a search for lower electronic states, in the DFT code, 3 runs (162 atoms): 60 to 76 s each on one H100.", "PBEsol single point, with a search for lower electronic states, in the DFT code (162 atoms): 30 s on one H200.", "RPBE single point, with a search for lower electronic states, in the DFT code (162 atoms): 32 s on one H200."]}